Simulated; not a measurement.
{"property": "binding of a point defect to a dislocation", "host": "W", "host_structure": "bcc", "dislocation": "⟨100⟩ edge dislocation", "burgers_vector": "⟨100⟩, 3.15 Å long", "line": "⟨011⟩", "glide_plane": "{011}", "defect": "S in place of W", "series": ["Substitutes for W, and its vacancy, at the ⟨100⟩ edge dislocation in W, by defect", "S in place of W at the dislocations of W, by dislocation", "Substitutional S at the ⟨100⟩ edge dislocation in bcc elements, by host"], "definition": "The defect's energy in the perfect crystal less that at its best place found at the core, each over the same cell without it, so that a positive value means attraction. The defect is defined by the atoms added and removed, and may take any shape.", "cell": "A periodic cell of 588 atoms, 8.9 Å long along the line, has two straight dislocations of opposite sign. Each lies 20 Å from the nearest other, and the cell was strained to cancel its mean normal stresses across the line, which leaves shear stresses of up to 0.7 GPa. One dislocation takes the defect.", "method": "Plane-wave PAW DFT in our DFT code, at 0 K, with no vibrations or spin–orbit coupling. Every run has a cutoff of 330 eV (the middle of its fade, and below the program's default for many elements), with our DFT code's larger frozen core for W, and Gaussian smearing of 0.25 eV. PBEsol relaxed the structures, at its own lattice. The values in r²SCAN and RPBE are single points on those, scaled to each one's own volume. Each supercell's energy follows our DFT code's search for lower electronic states, magnetic ones included. The reference is a perfect supercell of 252 atoms with the same length along the line. Forces are under 0.02 eV/Å, with the atoms over 11 Å across the line from the defect held, on a 1×1×2 k-mesh that is shifted by a quarter step. Half-shifted meshes of 2×2×7 and 3×3×7 in the two cells, run from the same moments with no new search, change PBEsol's binding by -0.03 eV, which is added to each method's value. They also decide between places within 0.08 eV.", "search": "At the core the learned potential PET-MAD made 47 relaxations, from unlike sites and from random leaps. DFT relaxed 3 structures: the lowest of those and some sites picked for their strain or bonding. The perfect crystal was searched likewise, with 1 in DFT.", "known_errors": "This kind of calculation narrowly missed its check against measurements. r²SCAN gave 9 of 13 bindings within a factor of 1.5 (median error 18%), while H in Al, N in Fe, O in Ta and Ag in Al were 36 to 70% too weak. Differences between like cases had 13 of 16 signs right, but a median error of 53%, where 50% was allowed. That covers only the hosts Al, Fe, Ni, Cu, Ag, Ta and W. In a test with embedded-atom potentials, this cell bound a vacancy 3% more strongly in W and 0% more strongly in Fe than a cell over twice as wide. In 5 DFT repeats, a line at least half as long again changed the binding by 0.015 eV (3%) on average. In 11 random cases, a search twice as wide and from another seed changed none by over 0.03 eV (3%). On nine bindings in Al, Cu, Mo and W, eight of them in smaller cells, r²SCAN in VASP differed by 0.012 eV (2%) on average, and by at most 0.035 eV (9%). On 27 in Al, Nb and Ta it differed by 0.029 eV (4%) on average, and most for Fe, whose moments differed too: by 0.12 eV (14%) in Ta, and by 0.23 eV in Nb, where our DFT code found no binding. In 58 tests of r²SCAN, PBEsol and RPBE on small cells, these settings gave forces within 0.5% of those at 600 eV with the default cores.", "binding_energy_eV": {"PBEsol": 3.05, "r²SCAN": 3.26, "RPBE": 2.82}, "agreement": "All find attraction. They span 0.44 eV, or 14% of their mean size.", "by_place": {"about": "PBEsol's binding at each unlike place that it relaxed, on the relaxations' mesh, plus the finer meshes' change of the best place's binding. So the other rows can be 0.1 eV off.", "columns": ["x from the core's middle (Å)", "y", "the clean site's volume (% over the crystal's)", "nearest atoms", "binding (eV)"], "rows": [[0.8, -1.4, -5.7, "9 W at 2.40–2.82 Å", 3.05], [0.8, 2.1, 24.5, "5 W at 2.32–2.47 Å", 2.99], [16.0, -0.3, -0.1, "9 W at 2.48–3.04 Å", -0.01, "between the dislocations"]]}, "structures_in_PBEsol": {"about": "Of the main states. Atoms are given in Å from the guest, with z along the line, and at the core y normal to {011}. The crystal's nearest neighbours are 2.73 Å apart. A Löwdin charge depends on its basis, and suits only a comparison of the two places.", "clean_core": {"atoms_unlike_the_crystal's_by_common_neighbour_analysis_in_4.46_ang_of_line": {"other": 10}}, "at_the_core": {"ang_from_the_core's_middle": 1.6, "side": "the extra half-plane's (compressed)", "clean_site's_Voronoi_volume_percent_over_the_crystal's": -5.7, "nearest_atoms": "9 W at 2.40–2.82 Å", "ang_off_its_site": 0.02, "host_atoms_that_moved_over_0.3_bonds": 0, "Lowdin_charge_e": 0.13, "moment_added_to_the_cell_muB": 0.0, "atoms": ["S 0.00 0.00 0.00", "W 0.58 2.33 0.00", "W -1.42 -2.02 0.00", "W 1.49 -2.03 0.00", "W -1.30 0.22 -2.17", "W -1.30 0.22 2.17", "W 1.37 0.14 2.20", "W 1.37 0.14 -2.20", "W -2.70 0.43 0.00", "W 2.80 0.32 0.00", "W 0.04 -2.18 2.28", "W 0.04 -2.18 -2.28"]}, "in_the_perfect_crystal": {"nearest_atoms": "9 W at 2.49–2.99 Å", "ang_off_its_site": 0.39, "host_atoms_that_moved_over_0.3_bonds": 0, "Lowdin_charge_e": 0.04, "moment_added_to_the_cell_muB": 0.0, "atoms": ["S 0.00 0.00 0.00", "W -1.55 1.93 -0.27", "W -1.54 -0.28 1.95", "W 1.57 1.93 -0.26", "W 1.57 -0.28 1.95", "W 0.01 1.99 2.00", "W -1.56 -0.27 -2.49", "W -1.56 -2.50 -0.26", "W 1.59 -0.27 -2.49", "W 1.60 -2.51 -0.26", "W -3.18 -0.29 -0.28", "W 0.01 1.96 -2.54", "W 0.02 -2.55 1.97", "W 3.20 -0.30 -0.28", "W 0.02 -2.51 -2.49"]}}, "run_times": ["PBEsol relaxation of the host alone in the dipole's cell, with a search for lower electronic states, in our DFT code (588 atoms): 131 s on one H200.", "a search of a defect's sites and shapes, with the learned potential PET-MAD, 2 runs (252 to 588 atoms): 108 to 226 s each on 16 vCPUs (AMD EPYC, Intel Xeon).", "PBEsol relaxation of the defect in the dipole's cell, with a search for lower electronic states, in our DFT code, 3 runs (588 atoms): 113 to 133 s each on one H100.", "PBEsol relaxation of the host after the guest has left, in the dipole's cell, with a search for lower electronic states, in our DFT code (588 atoms): 151 s on one H100.", "PBEsol single point of the host alone in the dipole's cell, on a finer mesh, in our DFT code (588 atoms): 66 s on one H200.", "PBEsol single point of the defect in the dipole's cell, on a finer mesh, in our DFT code, 2 runs (588 atoms): 65 to 69 s each on one H100.", "r²SCAN single point of the defect in the dipole's cell, with a search for lower electronic states, in our DFT code (588 atoms): 177 s on one H100.", "r²SCAN single point of the host alone in the dipole's cell, with a search for lower electronic states, in our DFT code (588 atoms): 182 s on one H200.", "RPBE single point of the defect in the dipole's cell, with a search for lower electronic states, in our DFT code (588 atoms): 99 s on one H100.", "RPBE single point of the host alone in the dipole's cell, with a search for lower electronic states, in our DFT code (588 atoms): 100 s on one H200.", "PBEsol relaxation of the host alone in the perfect supercell, with a search for lower electronic states, in our DFT code (252 atoms): 553 s on 16 vCPUs (AMD EPYC).", "PBEsol relaxation of the defect in the perfect supercell, with a search for lower electronic states, in our DFT code (252 atoms): 28 s on one H100.", "PBEsol single point of the host alone in the perfect supercell, on a finer mesh, in our DFT code (252 atoms): 38 s on one H200.", "PBEsol single point of the defect in the perfect supercell, on a finer mesh, in our DFT code (252 atoms): 28 s on one H100.", "r²SCAN single point of the defect in the perfect supercell, with a search for lower electronic states, in our DFT code (252 atoms): 35 s on one H100.", "r²SCAN single point of the host alone in the perfect supercell, with a search for lower electronic states, in our DFT code (252 atoms): 1,137 s on 16 vCPUs (AMD EPYC).", "RPBE single point of the defect in the perfect supercell, with a search for lower electronic states, in our DFT code (252 atoms): 22 s on one H100.", "RPBE single point of the host alone in the perfect supercell, with a search for lower electronic states, in our DFT code (252 atoms): 642 s on 16 vCPUs (AMD EPYC)."]}